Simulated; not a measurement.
{"formula": "Ta2WTe6", "space_group": "C2/m", "property": "plasma frequency and Fermi velocity", "method": {"name": "r²SCAN+rVV10", "program": "The DFT code and BoltzTraP2 26.3.1", "known_error": "In our tests on 28 metals, its plasma frequencies missed the measured ones by 13% in the median and were mostly too high, most of all in the magnets Fe and FeSn, at 1.7 and 2.6 times the measured."}, "notes": ["BoltzTraP2 interpolated the bands from 5096 irreducible k-points. The sums over the Fermi surface are at 300 K, without spin–orbit coupling. The plasma frequency is Drude's, unscreened. All electrons are taken to have one mean free path λ, which isn't calculated. Correlations that make electrons heavier are left out."], "caution": "Some of these results are doubtful; see the notes after them.", "values": {"plasma_frequency_eV": 1.44, "rms_fermi_velocity_1e5_m_per_s": 2.82, "resistivity_times_mean_free_path_1e-16_ohm_m2": 71.9, "lowest_plasma_frequency_eV": 0.89, "highest_plasma_frequency_eV": 2.03, "resistivity_times_mean_free_path_along_best_axis_1e-16_ohm_m2": 39.6, "resistivity_times_mean_free_path_along_worst_axis_1e-16_ohm_m2": 147}, "structure": {"cell": {"a": 17.674, "b": 3.642, "c": 8.147, "beta": 112.52}, "sites": [["Ta", "4i", 0.357, 0, 0.7243], ["W", "2a", 0, 0, 0], ["Te", "4i", 0.1681, 0, 0.0533], ["Te", "4i", 0.1772, 0, 0.5605], ["Te", "4i", 0.4892, 0, 0.251]], "relaxed_in": "r²SCAN+rVV10", "starting_structure": "a guess, made by putting other elements into a known structure and scaling its cell"}, "ground_state": {"method": "r²SCAN+rVV10", "program": "dft", "energy_above_hull_meV_per_atom": 34, "magnetic_order": "none"}, "notes_on_the_results": {"notes": ["The plasma frequency is 2.03 eV along b, 1.15 along a and 0.89 normal to the ab plane, with a root mean square of 1.44. On their own k-mesh, these sums have 0.27 states per eV and atom at the Fermi level.", "The resistivity times λ is 39.6 × 10⁻¹⁶ Ω m² along b, 103 at 6° from a and 147 at 6° from the normal to the ab plane, with a harmonic mean of 71.9.", "In this method it has few carriers, whose number rests on a slight overlap of the bands, so these figures are only rough."]}, "run_times": {"this_property": ["r²SCAN+rVV10 single point with band energies, 11 runs (9 atoms, 192 k-points): from 9 s (bands at 320 k-points) to 59 s (bands at 1,698 k-points) on 16 vCPUs, summing to 4.8 min.", "BoltzTraP2, band interpolation and Boltzmann transport, 4 runs (9 atoms, 5 bands): from 2 s (112 irreducible k-points) to 19 s (1,796 irreducible k-points) on 4 vCPUs (AMD EPYC), summing to 28 s.", "BoltzTraP2, band interpolation and Boltzmann transport (9 atoms, 5 bands, 5,096 irreducible k-points): 61 s on 32 vCPUs (AMD EPYC).", "Together these used 1.8 vCPU-hours."]}}